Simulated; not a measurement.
{"material": "amorphous La₅₆Si₃₅Ti₉ oxide", "family": "silicate, aluminate and oxynitride glasses", "design": {"Al": 0, "Mg": 0, "Sr": 0, "La": 56, "Y": 0, "Sc": 0, "Ta": 0, "Ti": 9, "nitrogen": 0}, "nominal_atomic_percent": {"La": 20.59, "Si": 12.87, "Ti": 3.31, "O": 63.23}, "method": "One small cell of this glass, which a learned potential quenched from the melt. r²SCAN in the DFT code relaxed the atoms without spin, in a cell whose volume the potential had set, and HSE06 was run on the result. A gap lies between a cell's highest filled and lowest empty levels at Γ, so tail and defect states count. The formation energy is from the elements' crystals and O₂ and N₂ molecules, with no correction. The quench is many orders of magnitude faster than any real melt's, and the glass has no hydrogen or pores, so a deposited film may be denser or lighter. This composition may crystallise or unmix when it is really melted.", "check_against_measurements": "None of these values has been checked against measurements.", "atoms_in_the_cell": {"La": 16, "O": 50, "Si": 10, "Ti": 3}, "shows_crystalline_order": false, "formation_energy_ev_per_atom": -3.467, "r2scan_gap_ev": 3.949, "hse06_gap_ev": 5.238, "relaxation": {"converged": true, "steps": 13, "energy_change_ev": -0.154, "largest_force_left_ev_per_angstrom": 0.015}, "structure_from_the_learned_potential": {"cubic_cell_side_angstrom": 10.529, "positions_angstrom": {"La": [[1.527, 7.954, 0.074], [8.047, 0.222, 3.435], [6.558, 4.071, 8.82], [10.267, 0.823, 0.008], [2.504, 6.457, 3.556], [2.813, 3.807, 9.558], [3.692, 8.014, 6.786], [6.658, 6.914, 3.82], [4.555, 2.789, 2.793], [9.8, 5.169, 5.135], [9.101, 4.447, 1.589], [10.338, 9.202, 6.717], [2.555, 1.412, 6.077], [6.613, 10.419, 8.025], [8.363, 7.653, 10.154], [5.067, 9.345, 0.928]], "O": [[6.813, 9.356, 10.157], [5.987, 8.0, 6.452], [0.047, 7.541, 8.655], [1.381, 7.068, 6.452], [7.002, 3.439, 0.897], [2.556, 3.362, 1.512], [8.339, 8.369, 2.832], [3.89, 5.807, 5.648], [5.987, 9.427, 3.481], [6.199, 6.921, 1.246], [4.371, 4.028, 7.642], [5.587, 1.174, 1.376], [1.646, 8.55, 2.422], [8.18, 8.557, 7.781], [3.592, 7.072, 1.159], [0.427, 3.296, 9.622], [4.705, 5.282, 2.683], [3.807, 3.208, 5.114], [8.22, 1.116, 1.146], [3.974, 8.081, 4.356], [10.273, 6.701, 1.308], [10.044, 9.129, 0.411], [4.408, 10.26, 5.696], [9.373, 0.572, 8.246], [0.123, 7.144, 4.031], [0.159, 5.069, 7.673], [4.744, 4.9, 10.5], [10.52, 2.547, 1.797], [6.85, 1.973, 6.774], [10.327, 10.226, 2.883], [1.53, 9.972, 5.065], [0.965, 4.375, 3.425], [1.881, 1.76, 3.486], [8.22, 6.779, 5.837], [3.008, 1.57, 8.575], [6.996, 6.309, 8.286], [8.802, 3.334, 7.962], [8.569, 3.074, 5.245], [8.951, 5.07, 9.811], [6.44, 2.106, 4.059], [1.978, 9.781, 7.819], [8.858, 0.223, 5.664], [6.619, 1.737, 9.525], [3.63, 10.419, 3.08], [6.138, 4.28, 5.681], [8.228, 5.316, 3.413], [2.212, 10.303, 10.448], [4.315, 9.698, 8.95], [2.285, 6.187, 8.858], [0.418, 2.087, 6.465]], "Si": [[4.848, 5.985, 1.183], [2.891, 10.523, 8.974], [1.003, 6.468, 7.9], [4.487, 4.368, 6.048], [1.335, 3.012, 2.57], [6.867, 1.835, 0.596], [4.528, 9.62, 4.199], [6.96, 2.846, 5.401], [9.871, 4.165, 8.815], [7.332, 7.336, 7.08]], "Ti": [[10.133, 8.113, 2.572], [1.595, 10.274, 3.326], [9.229, 1.749, 6.785]]}}, "structure_relaxed_by_dft": {"cubic_cell_side_angstrom": 10.529, "positions_angstrom": {"La": [[1.503, 7.946, 0.027], [8.055, 0.229, 3.382], [6.581, 4.03, 8.823], [10.289, 0.825, 10.468], [2.499, 6.483, 3.437], [2.836, 3.812, 9.563], [3.627, 7.949, 6.746], [6.681, 6.893, 3.849], [4.639, 2.781, 2.808], [9.875, 5.213, 5.127], [9.169, 4.434, 1.582], [10.253, 9.16, 6.692], [2.575, 1.403, 6.054], [6.443, 10.449, 7.976], [8.319, 7.673, 10.146], [5.037, 9.337, 0.927]], "O": [[6.761, 9.375, 10.151], [5.953, 7.895, 6.415], [10.49, 7.511, 8.656], [1.266, 6.999, 6.447], [7.006, 3.397, 0.879], [2.591, 3.292, 1.529], [8.348, 8.349, 2.788], [3.811, 5.783, 5.587], [6.016, 9.413, 3.561], [6.184, 6.951, 1.185], [4.334, 4.064, 7.615], [5.654, 1.125, 1.439], [1.717, 8.606, 2.389], [8.065, 8.647, 7.777], [3.567, 6.998, 1.125], [0.482, 3.453, 9.73], [4.773, 5.277, 2.66], [3.831, 3.175, 5.097], [8.247, 1.089, 1.081], [3.936, 8.119, 4.35], [10.354, 6.706, 1.302], [10.033, 9.135, 0.415], [4.47, 10.232, 5.783], [9.635, 0.52, 8.156], [0.171, 7.197, 3.986], [0.009, 5.053, 7.667], [4.772, 4.883, 10.48], [0.004, 2.516, 1.793], [6.702, 2.049, 6.836], [10.337, 10.178, 2.946], [1.569, 9.932, 5.074], [0.972, 4.364, 3.383], [1.824, 1.732, 3.524], [8.306, 6.884, 5.856], [2.999, 1.526, 8.519], [7.057, 6.292, 8.255], [8.826, 3.131, 8.201], [8.553, 3.212, 5.478], [8.897, 5.091, 9.837], [6.555, 2.148, 4.105], [1.976, 9.703, 7.796], [8.912, 0.348, 5.624], [6.518, 1.686, 9.534], [3.679, 10.511, 3.194], [6.102, 4.345, 5.642], [8.285, 5.334, 3.433], [2.159, 10.328, 10.412], [4.27, 9.654, 8.971], [2.189, 6.132, 8.833], [0.473, 2.295, 6.419]], "Si": [[4.867, 5.97, 1.16], [2.851, 10.49, 8.943], [0.894, 6.421, 7.902], [4.458, 4.374, 6.019], [1.346, 2.978, 2.568], [6.877, 1.798, 0.581], [4.559, 9.64, 4.258], [6.953, 2.903, 5.482], [9.841, 4.168, 8.89], [7.328, 7.351, 7.074]], "Ti": [[10.144, 8.149, 2.543], [1.614, 10.263, 3.346], [9.358, 1.791, 6.78]]}}, "run_times": ["a learned potential's quench at 7 K/ps in LAMMPS, 4 melts to a run, 4 runs (397 to 400 atoms): 3,606 to 3,753 s each on 4 vCPUs (AMD EPYC).", "a learned potential's quench of 6 small cells in LAMMPS (79 atoms): 204 s on 4 vCPUs (AMD EPYC).", "r²SCAN relaxation, 6 runs (76 to 79 atoms): 33 to 76 s each on 16 vCPUs (AMD EPYC).", "r²SCAN single point, 6 runs (76 to 79 atoms): 7 to 14 s each on 16 vCPUs (AMD EPYC).", "HSE06 single point, 6 runs (76 to 79 atoms): 52 to 107 s each on 16 vCPUs (AMD EPYC)."]}